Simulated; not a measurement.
{"formula": "Ti10AuSn6", "space_group": "P-31m", "property": "plasma frequency and Fermi velocity", "method": {"name": "r²SCAN", "program": "The DFT code and BoltzTraP2 26.3.1", "known_error": "In our tests on 28 metals, its plasma frequencies missed the measured ones by 13% in the median and were mostly too high, most of all in the magnets Fe and FeSn, at 1.7 and 2.6 times the measured."}, "notes": ["BoltzTraP2 interpolated the bands from 1372 irreducible k-points. The sums over the Fermi surface are at 300 K, without spin–orbit coupling. The plasma frequency is Drude's, unscreened. All electrons are taken to have one mean free path λ, which isn't calculated. Correlations that make electrons heavier are left out.", "These are the figures of the magnetic order that is given, and can change much with that order.", "The remaining notes are on the crystal's structure and ground state.", "r²SCAN can give a metal moments that are too large, or that the real one lacks, and can choose the wrong order."], "structure": {"cell": {"a": 8.156, "c": 5.602}, "sites": [["Ti", "2c", "1/3", "2/3", 0], ["Ti", "2d", "1/3", "2/3", 0.5], ["Ti", "6k", 0.2666, 0, 0.2749], ["Au", "1a", 0, 0, 0], ["Sn", "6k", 0.3851, 0, 0.7593]], "relaxed_in": "r²SCAN", "starting_structure": "a guess, made by putting other elements into another crystal's structure, and relaxing or resizing it with learned potentials"}, "values": {"plasma_frequency_eV": 1.88, "rms_fermi_velocity_1e5_m_per_s": 2.2, "resistivity_times_mean_free_path_1e-16_ohm_m2": 32.8, "lowest_plasma_frequency_eV": 1.87, "highest_plasma_frequency_eV": 1.88, "resistivity_times_mean_free_path_along_best_axis_1e-16_ohm_m2": 32.1, "resistivity_times_mean_free_path_along_worst_axis_1e-16_ohm_m2": 34.2, "spin_polarisation_of_current_percent": 9}, "ground_state": {"method": "r²SCAN", "program": "dft", "energy_above_hull_meV_per_atom": 8, "magnetic_order": "ferromagnetic"}, "notes_on_the_results": {"notes": ["The plasma frequency is 1.88 eV in the ab plane and 1.87 along c, with a root mean square of 1.88.", "The resistivity times λ is 32.1 × 10⁻¹⁶ Ω m² in the ab plane and 34.2 along c, with a harmonic mean of 32.8.", "The mean plasma frequency is 1.39 eV for the majority spin and 1.26 eV for the minority spin, which add in squares. In these sums the two spins have 0.23 and 0.29 states per eV and atom, with root-mean-square velocities of 2.45 and 1.99 × 10⁵ m/s. With one relaxation time, the current's spin polarisation is 9%, in favour of the majority spin."]}, "run_times": {"this_property": ["r²SCAN single point with band energies, 11 runs (17 atoms, 324 k-points, spin-polarised): from 44 s (bands at 44 k-points) to 2.1 min (bands at 591 k-points) on 16 vCPUs, summing to 16 min.", "BoltzTraP2, band interpolation and Boltzmann transport, 5 runs (17 atoms): from 4 s (20 bands, 44 irreducible k-points) to 19 s (21 bands, 1,372 irreducible k-points) on 4 vCPUs (AMD EPYC), summing to 38 s.", "Together these used 4.2 vCPU-hours."]}}